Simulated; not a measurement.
{"series": "Wet etching by HF₂⁻, with 3 further water molecules: M(OH)₃–NH₂", "what_changes": "the element M", "about": "These values are gathered from the members' own records, and the series may have further members that aren't given here. A pair of members is compared in the methods that have both. The methods disagree on it if two put it in opposite orders, each by more than any stated margin, and it's otherwise too close to tell if one is within that margin. Signs are counted likewise. A percentage is null where the mean size is within the margin. Agreement between methods doesn't show that they're right.", "quantities": [{"quantity": "the free-energy barrier at 25 °C, in kJ/mol, as the largest rise from the separate reactants, their complex or an intermediate", "methods_and_checks": ["Each cluster is a free molecule, whose name gives the bond that breaks after a dash, or as atoms 1 and 2 of its SMILES, and one step's rate isn't a film's etch rate. The functionals' values are def2-TZVPD single points by PySCF 2.15.1, in SMD water unless another continuum is named, on B3LYP-D4's structures, which a learned potential proposed, and with B3LYP-D4's vibrations. Any CCSD(T) is Psi4 1.11's DLPNO, with MP2's correction to the basis limit and ωB97M-V's solvation. The separate reactants are the cluster alone, and the etchant with its waters, each at 1 mol/L but for water, which is pure. Every method's barrier is along the path whose top is the lowest found by ωB97M-V, though it may start from a minimum beside that path, and every method's highest free energy is on that same path, which needn't be the lowest by the other methods. These calculations missed their check against measurements. ωB97M-V's barriers are 13 kJ/mol (17%) off on average for molecules in water, and order 49 of 53 clearly different pairs rightly, but its differences are about as far off as the measured ones are large. Against films' etch rates it's 27 kJ/mol (30%) off for Si, Ge and their compounds, and 44 (54%) too low for metals' oxides. It orders only 24 of 35 clear pairs of films rightly, and wrongly makes nitride faster than silica in dilute HF, and Ge slower than Si in H₂O₂.", {"for": ["Ti(OH)₃–NH₂", "Zr(OH)₃–NH₂", "Hf(OH)₃–NH₂"], "about": "A metal starts with at most four neighbours here, fewer than it has in many solids, and so may react far more easily than its film. Its levels include its uptake of water, which is taken to be fast, so they aren't like for like with a nonmetal's. It can take up only the case's own few waters, which it shares with any second metal, so it may still have too few."}], "members": [{"member": "Si(OH)₃–NH₂", "note": "Associative.", "ωB97M-V": 40.4, "PBE0-D3(BJ)": 37.9, "r²SCAN-D4": 23.2, "LC-ωPBE-D3(BJ)": 44.6, "CCSD(T)": 51.6, "ωB97M-V in C-PCM": 42.2}, {"member": "Ge(OH)₃–NH₂", "note": "Associative.", "ωB97M-V": 36.9, "PBE0-D3(BJ)": 32.5, "LC-ωPBE-D3(BJ)": 40.6, "ωB97M-V in C-PCM": 39.1}, {"member": "Ti(OH)₃–NH₂", "note": "Binding first. The cluster's form has NH₃(Ti) and O(Ti) in place of the named form's NH₂(Ti) and OH(Ti), since none was found that is clearly lower by ωB97M-V.", "ωB97M-V": 26.0, "PBE0-D3(BJ)": 27.5, "r²SCAN-D4": 22.3, "LC-ωPBE-D3(BJ)": 26.8, "ωB97M-V in C-PCM": 21.7}, {"member": "Zr(OH)₃–NH₂", "note": "Binding first. The cluster's form has NH₃(Zr) and O(Zr) in place of the named form's NH₂(Zr) and OH(Zr), since none was found that is clearly lower by ωB97M-V.", "ωB97M-V": 44.4, "PBE0-D3(BJ)": 43.4, "r²SCAN-D4": 41.7, "LC-ωPBE-D3(BJ)": 46.8, "ωB97M-V in C-PCM": 56.5}, {"member": "Hf(OH)₃–NH₂", "note": "Binding first.", "ωB97M-V": 53.0, "PBE0-D3(BJ)": 50.8, "r²SCAN-D4": 49.2, "LC-ωPBE-D3(BJ)": 56.0, "ωB97M-V in C-PCM": 64.9}]}, {"quantity": "the path's highest free energy above the separate reactants at 25 °C, in kJ/mol", "methods_and_checks": ["Each cluster is a free molecule, whose name gives the bond that breaks after a dash, or as atoms 1 and 2 of its SMILES, and one step's rate isn't a film's etch rate. The functionals' values are def2-TZVPD single points by PySCF 2.15.1, in SMD water unless another continuum is named, on B3LYP-D4's structures, which a learned potential proposed, and with B3LYP-D4's vibrations. Any CCSD(T) is Psi4 1.11's DLPNO, with MP2's correction to the basis limit and ωB97M-V's solvation. The separate reactants are the cluster alone, and the etchant with its waters, each at 1 mol/L but for water, which is pure. Every method's barrier is along the path whose top is the lowest found by ωB97M-V, though it may start from a minimum beside that path, and every method's highest free energy is on that same path, which needn't be the lowest by the other methods. These calculations missed their check against measurements. ωB97M-V's barriers are 13 kJ/mol (17%) off on average for molecules in water, and order 49 of 53 clearly different pairs rightly, but its differences are about as far off as the measured ones are large. Against films' etch rates it's 27 kJ/mol (30%) off for Si, Ge and their compounds, and 44 (54%) too low for metals' oxides. It orders only 24 of 35 clear pairs of films rightly, and wrongly makes nitride faster than silica in dilute HF, and Ge slower than Si in H₂O₂.", {"for": ["Ti(OH)₃–NH₂", "Zr(OH)₃–NH₂", "Hf(OH)₃–NH₂"], "about": "A metal starts with at most four neighbours here, fewer than it has in many solids, and so may react far more easily than its film. Its levels include its uptake of water, which is taken to be fast, so they aren't like for like with a nonmetal's. It can take up only the case's own few waters, which it shares with any second metal, so it may still have too few."}], "members": [{"member": "Si(OH)₃–NH₂", "ωB97M-V": 40.4, "PBE0-D3(BJ)": 37.9, "r²SCAN-D4": 23.2, "LC-ωPBE-D3(BJ)": 44.6, "CCSD(T)": 51.6, "ωB97M-V in C-PCM": 42.2}, {"member": "Ge(OH)₃–NH₂", "ωB97M-V": 36.9, "PBE0-D3(BJ)": 32.5, "r²SCAN-D4": 16.0, "LC-ωPBE-D3(BJ)": 40.6, "ωB97M-V in C-PCM": 39.1}, {"member": "Ti(OH)₃–NH₂", "ωB97M-V": 21.0, "PBE0-D3(BJ)": 20.5, "r²SCAN-D4": 9.3, "LC-ωPBE-D3(BJ)": 22.2, "ωB97M-V in C-PCM": 6.9}, {"member": "Zr(OH)₃–NH₂", "ωB97M-V": -53.5, "PBE0-D3(BJ)": -35.1, "r²SCAN-D4": -57.5, "LC-ωPBE-D3(BJ)": -46.8, "ωB97M-V in C-PCM": -81.8}, {"member": "Hf(OH)₃–NH₂", "ωB97M-V": -69.8, "PBE0-D3(BJ)": -54.5, "r²SCAN-D4": -78.5, "LC-ωPBE-D3(BJ)": -66.2, "ωB97M-V in C-PCM": -84.1}], "agreement": {"margin": 4.0, "all methods": {"on_each_member's_sign": {"agree": 5, "disagree": 0}, "on_each_pair's_order": {"agree": 8, "disagree": 0, "too_close_to_tell": 2}}, "PBE0-D3(BJ) against ωB97M-V": {"on_each_member's_sign": {"agree": 5, "disagree": 0}, "on_each_pair's_order": {"agree": 9, "disagree": 0, "too_close_to_tell": 1}, "mean_difference": 5.26, "mean_absolute_difference_as_percent_of_the_mean_size": 18.5, "mean_absolute_difference_in_changes_between_members_as_percent_of_their_mean_size": 20.4}, "r²SCAN-D4 against ωB97M-V": {"on_each_member's_sign": {"agree": 5, "disagree": 0}, "on_each_pair's_order": {"agree": 9, "disagree": 0, "too_close_to_tell": 1}, "mean_difference": -12.5, "mean_absolute_difference_as_percent_of_the_mean_size": 28.2, "mean_absolute_difference_in_changes_between_members_as_percent_of_their_mean_size": 13.6}, "LC-ωPBE-D3(BJ) against ωB97M-V": {"on_each_member's_sign": {"agree": 5, "disagree": 0}, "on_each_pair's_order": {"agree": 9, "disagree": 0, "too_close_to_tell": 1}, "mean_difference": 3.88, "mean_absolute_difference_as_percent_of_the_mean_size": 8.8, "mean_absolute_difference_in_changes_between_members_as_percent_of_their_mean_size": 3.7}, "ωB97M-V in C-PCM against ωB97M-V": {"on_each_member's_sign": {"agree": 5, "disagree": 0}, "on_each_pair's_order": {"agree": 8, "disagree": 0, "too_close_to_tell": 2}, "mean_difference": -10.5, "mean_absolute_difference_as_percent_of_the_mean_size": 27.4, "mean_absolute_difference_in_changes_between_members_as_percent_of_their_mean_size": 24.8}}}]}